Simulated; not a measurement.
{"formula": "HfPt5Si", "space_group": "P4/mmm", "property": "orbital make-up of the electronic states", "method": {"name": "r²SCAN, with Löwdin's projections of the states", "program": "our DFT code", "known_error": "In our tests on 61 crystals, our DFT code and VASP agreed within 0.05 eV on a centre and 1 point on a share nine times in ten, but another choice of orbitals often changes a share by 10 to 60% of itself, and typically moves a centre by 0.1 eV, or by 0.3 for an early metal's d and 0.7 for a metal's p."}, "notes": ["Our DFT code projects the states on free atoms' orbitals, made orthogonal by Löwdin's method, and our own script averages over energy, so counts and shares are approximate.", "A shell's centre is the mean energy of the middle 80% of its filled states, over all its element's atoms, and its marks are the means around their 10% and 90% points. Its count includes its share of the bonds, so a formally empty shell has one too.", "Energies are from the Fermi level, and states are counted down to −12 eV, or −17 for Hf 5d and Si 3p. A shell may have gaps between its marks, so its centre is a mean and needn't be a level. Weight in a distant band can pull a mark far out, and the centre too.", "Densities of states are of both spins, and are converged to about 5%, except beside narrow peaks and in dips. Those at the Fermi level are averaged over about 0.1 eV, so beside a steep edge they take in its tail.", "The rest of the states lies in shells that aren't named, such as most elements' outer s, or in no orbital, as between the atoms. Most metals' empty p shells aren't projected on, so their neighbours' counts and shares take in part of that weight.", "These states are calculated without spin–orbit coupling, which would split Hf 5d and Pt 5d."], "structure": {"cell": {"a": 3.998, "c": 6.92}, "sites": [["Hf", "1a", 0, 0, 0], ["Pt", "1c", 0.5, 0.5, 0], ["Pt", "4i", 0, 0.5, 0.2896], ["Si", "1d", 0.5, 0.5, 0.5]], "relaxed_in": "r²SCAN", "starting_structure": "a guess, made by putting other elements into another crystal's structure, and relaxing or resizing it with learned potentials"}, "values": {"filled_shells": {"Hf 5d": {"electrons_per_atom": 2.9, "centre_eV": -4.43, "lower_mark_eV": -7.0, "upper_mark_eV": -1.9}, "Pt 5d": {"electrons_per_atom": 9.0, "centre_eV": -4.32, "lower_mark_eV": -6.7, "upper_mark_eV": -2.1}, "Si 3p": {"electrons_per_atom": 2.9, "centre_eV": -5.62, "lower_mark_eV": -8.2, "upper_mark_eV": -2.0}}, "states_at_the_fermi_level_per_eV_per_atom": 0.15, "mean_states_per_eV_per_atom_in_ranges_from_the_fermi_level": {"−1.5 to 0 eV": 0.27, "−0.3 to 0 eV": 0.089, "0 to 0.3 eV": 0.24, "0 to 1.5 eV": 0.5}, "shares_at_the_fermi_level_percent": {"Pt 5d": 44, "Si 3p": 13, "Hf 5d": 7, "the rest": 35}, "states_at_the_fermi_level_per_eV_per_atom_of_its_element": {"Hf 5d": 0.072, "Pt 5d": 0.09, "Si 3p": 0.14}}, "ground_state": {"method": "r²SCAN", "program": "our DFT code", "energy_above_hull_meV_per_atom": 0, "magnetic_order": "none"}, "notes_on_the_results": {"notes": ["Within 1.5 eV of the Fermi level the density of states, per eV and atom and averaged over about 0.1 eV, is highest (0.78) at +0.80 eV. Within 1.5 eV of the Fermi level it is lowest (0.070) at −0.35 eV."]}, "run_times": {"this_property": ["Our DFT code, r²SCAN single point with density of states (7 atoms, 405 k-points, 2,890-point k-mesh for the density of states): 45 s on 4 vCPUs (AMD EPYC)."]}}